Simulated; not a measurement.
{"series": "Adsorption of ammonia and the primary amines, RNH2, on fluorinated α-Al₂O₃(0001), with 15.3 bridging F per nm², beyond DFT", "what_changes": "the group R", "about": "These values are gathered from the members' own records, and the series may have further members that aren't given here. A pair of members is compared in the methods that have both. The methods disagree on it if two put it in opposite orders, each by more than any stated margin, and it's otherwise too close to tell if one is within that margin. Signs are counted likewise. A percentage is null where the mean size is within the margin. Agreement between methods doesn't show that they're right.", "quantities": [{"quantity": "adsorption energy, in eV", "methods_and_checks": ["Plane-wave PAW DFT, with one adsorbate in a periodic slab's cell. A learned potential proposed the poses, r²SCAN+rVV10 relaxed the best, and the other functionals took its lowest structure, which they relaxed again on metals and left as it was elsewhere, so another form may be lower in them. Each value is for the lowest structure found in which the adsorbate stays whole, counted from the clean slab and the free adsorbate, and is negative for binding. A member that reacted in every start, or in effect in its lowest structure, is missing. Reactions weren't searched for and no barrier was calculated, so a member with no remark on a lower product may be only metastable too. Members can also differ in their cell, as each one's coverage shows, and unlike surfaces in their slab's thickness and in how fully they're ended. The methods beyond DFT are single points on r²SCAN+rVV10's structures. The RPA takes the whole slab and PBEsol's orbitals, and rSE adds renormalised single excitations. A CCSD(T)-corrected value is RPA+rSE's on the slab, or failing that r²SCAN+rVV10's, plus CCSD(T)'s difference from it on a capped cluster."], "members": [{"member": "NH3", "note": "0.7 per nm²; no bond to the surface; in r²SCAN+rVV10 its class is unchecked against measurements; in RPA+rSE its class is unchecked against measurements", "RPA+rSE": -0.17, "RPA": -0.11, "r²SCAN+rVV10": -0.19, "rev-vdW-DF2": -0.15, "RPBE-D3": -0.13, "HSE06-D3": -0.18, "ωB97M-V": -0.2}, {"member": "MeNH2", "note": "0.7 per nm²; no bond to the surface; in r²SCAN+rVV10 its class is unchecked against measurements; in RPA+rSE its class is unchecked against measurements", "RPA+rSE": -0.25, "RPA": -0.17, "r²SCAN+rVV10": -0.28, "rev-vdW-DF2": -0.23, "RPBE-D3": -0.21, "HSE06-D3": -0.28, "ωB97M-V": -0.3}, {"member": "aniline", "note": "0.7 per nm²; no bond to the surface; in r²SCAN+rVV10 its class is unchecked against measurements; in RPA+rSE its class is unchecked against measurements", "RPA+rSE": -0.39, "RPA": -0.32, "r²SCAN+rVV10": -0.51, "rev-vdW-DF2": -0.42, "RPBE-D3": -0.44, "HSE06-D3": -0.57, "ωB97M-V": -0.55}], "agreement": {"margin": 0.05, "all methods": {"on_each_member's_sign": {"agree": 3, "disagree": 0}, "on_each_pair's_order": {"agree": 3, "disagree": 0}}, "RPA against RPA+rSE": {"on_each_member's_sign": {"agree": 3, "disagree": 0}, "on_each_pair's_order": {"agree": 3, "disagree": 0}, "mean_difference": 0.07, "mean_absolute_difference_as_percent_of_the_mean_size": 25.9, "mean_absolute_difference_in_changes_between_members_as_percent_of_their_mean_size": 9.1}, "r²SCAN+rVV10 against RPA+rSE": {"on_each_member's_sign": {"agree": 3, "disagree": 0}, "on_each_pair's_order": {"agree": 3, "disagree": 0}, "mean_difference": -0.0567, "mean_absolute_difference_as_percent_of_the_mean_size": 21.0, "mean_absolute_difference_in_changes_between_members_as_percent_of_their_mean_size": 45.5}, "rev-vdW-DF2 against RPA+rSE": {"on_each_member's_sign": {"agree": 3, "disagree": 0}, "on_each_pair's_order": {"agree": 3, "disagree": 0}, "mean_difference": 0.00333, "mean_absolute_difference_as_percent_of_the_mean_size": 8.6, "mean_absolute_difference_in_changes_between_members_as_percent_of_their_mean_size": 22.7}, "RPBE-D3 against RPA+rSE": {"on_each_member's_sign": {"agree": 3, "disagree": 0}, "on_each_pair's_order": {"agree": 3, "disagree": 0}, "mean_difference": 0.01, "mean_absolute_difference_as_percent_of_the_mean_size": 16.0, "mean_absolute_difference_in_changes_between_members_as_percent_of_their_mean_size": 40.9}, "HSE06-D3 against RPA+rSE": {"on_each_member's_sign": {"agree": 3, "disagree": 0}, "on_each_pair's_order": {"agree": 3, "disagree": 0}, "mean_difference": -0.0733, "mean_absolute_difference_as_percent_of_the_mean_size": 27.2, "mean_absolute_difference_in_changes_between_members_as_percent_of_their_mean_size": 77.3}, "ωB97M-V against RPA+rSE": {"on_each_member's_sign": {"agree": 3, "disagree": 0}, "on_each_pair's_order": {"agree": 3, "disagree": 0}, "mean_difference": -0.08, "mean_absolute_difference_as_percent_of_the_mean_size": 29.6, "mean_absolute_difference_in_changes_between_members_as_percent_of_their_mean_size": 59.1}}}]}